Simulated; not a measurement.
{"series": "Pairs of an interstitial O with a defect on a site of La in hexagonal La2O3, at the charge +2", "what_changes": "the partner", "about": "These values are gathered from the members' own records, and the series may have further members that aren't given here. A pair of members is compared in the methods that have both. The methods disagree on it if two put it in opposite orders, each by more than any stated margin, and it's otherwise too close to tell if one is within that margin. Signs are counted likewise. A percentage is null where the mean size is within the margin. Agreement between methods doesn't show that they're right.", "quantities": [{"quantity": "the relaxation volume with the Fermi level tied to the conduction band's edge, in Å³", "methods_and_checks": ["Plane-wave PAW DFT, from supercells' stresses, with each method on its own lattice. Against measurements, and as a share of their mean size, HSE06 missed the volumes of 12 dopants in Si, Ge, GaAs and diamond by 20% on average, the pressure shifts of 16 levels in Si, Ge, GaAs and InP by 19%, and the traceless dipoles of 6 defects in Si and diamond by 26%, with every clear sign right. Most of those levels' shifts are largely the band's own. No other host was checked, and so no oxide or nitride."], "members": [{"member": "Ge on a site of La", "HSE06": 13.6, "DD-r²SCAN": 10.6, "r²SCAN": 9.0}, {"member": "Hf on a site of La", "HSE06": 8.9, "r²SCAN": 7.4, "HSEsol": 7.4}, {"member": "Si on a site of La", "HSE06": 12.0, "DD-r²SCAN": 9.6, "r²SCAN": 8.8}, {"member": "Y on a site of La", "HSE06": 17.8, "DD-r²SCAN": 16.0, "r²SCAN": 16.6}, {"member": "Zr on a site of La", "HSE06": 8.6, "DD-r²SCAN": 7.0, "r²SCAN": 6.7}], "agreement": {"margin": 0.7, "all methods": {"on_each_member's_sign": {"agree": 5, "disagree": 0}, "on_each_pair's_order": {"agree": 8, "disagree": 0, "too_close_to_tell": 2}}, "r²SCAN against HSE06": {"on_each_member's_sign": {"agree": 5, "disagree": 0}, "on_each_pair's_order": {"agree": 8, "disagree": 0, "too_close_to_tell": 2}, "mean_difference": -2.48, "mean_absolute_difference_as_percent_of_the_mean_size": 20.4, "mean_absolute_difference_in_changes_between_members_as_percent_of_their_mean_size": 36.8}, "DD-r²SCAN against HSE06": {"on_each_member's_sign": {"agree": 4, "disagree": 0}, "on_each_pair's_order": {"agree": 6, "disagree": 0}, "mean_difference": -2.2, "mean_absolute_difference_as_percent_of_the_mean_size": 16.9, "mean_absolute_difference_in_changes_between_members_as_percent_of_their_mean_size": 16.4}}}]}